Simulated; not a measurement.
{"series": "Wet etching of Si(OH)₃–CH₂SiH₃ by OH⁻", "what_changes": "the number of explicit waters", "about": "These values are gathered from the members' own records, and the series may have further members that aren't given here. A pair of members is compared in the methods that have both. The methods disagree on it if two put it in opposite orders, each by more than any stated margin, and it's otherwise too close to tell if one is within that margin. Signs are counted likewise. A percentage is null where the mean size is within the margin. Agreement between methods doesn't show that they're right.", "quantities": [{"quantity": "the free-energy barrier at 25 °C, in kJ/mol, as the largest rise from the separate reactants, their complex or an intermediate", "methods_and_checks": ["Each cluster is a free molecule, whose name gives the bond that breaks after a dash, or as atoms 1 and 2 of its SMILES, and one step's rate isn't a film's etch rate. The functionals' values are def2-TZVPD single points by PySCF 2.15.1, in SMD water unless another continuum is named, on B3LYP-D4's structures, which a learned potential proposed, and with B3LYP-D4's vibrations. Any CCSD(T) is Psi4 1.11's DLPNO, with MP2's correction to the basis limit and ωB97M-V's solvation. The separate reactants are the cluster alone, and the etchant with its waters, each at 1 mol/L but for water, which is pure. Every method's barrier is along the path whose top is the lowest found by ωB97M-V, though it may start from a minimum beside that path, and every method's highest free energy is on that same path, which needn't be the lowest by the other methods. These calculations missed their check against measurements. ωB97M-V's barriers are 13 kJ/mol (17%) off on average for molecules in water, and order 49 of 53 clearly different pairs rightly, but its differences are about as far off as the measured ones are large. Against films' etch rates it's 27 kJ/mol (30%) off for Si, Ge and their compounds, and 44 (54%) too low for metals' oxides. It orders only 24 of 35 clear pairs of films rightly, and wrongly makes nitride faster than silica in dilute HF, and Ge slower than Si in H₂O₂.", {"for": ["no further water molecules", "1 further water molecule"], "about": "The continuum alone hydrates a small ion too weakly, so with few waters the separate reactants lie too high, by tens of kJ/mol where there are none, and the levels above them are too low. The barrier can still be much higher, with so little water to carry a proton or hydrate the group that leaves."}, "Water's own path also runs in such a bath, so a barrier above water's doesn't mean that this etchant slows the step."], "members": [{"member": "no further water molecules", "note": "Associative.", "ωB97M-V": 82.8, "PBE0-D3(BJ)": 86.0, "r²SCAN-D4": 81.6, "LC-ωPBE-D3(BJ)": 95.2, "CCSD(T)": 85.1, "ωB97M-V in C-PCM": 69.7}, {"member": "1 further water molecule", "note": "Associative.", "ωB97M-V": 88.0, "PBE0-D3(BJ)": 92.9, "r²SCAN-D4": 90.5, "LC-ωPBE-D3(BJ)": 98.7, "CCSD(T)": 89.2, "ωB97M-V in C-PCM": 78.8}, {"member": "2 further water molecules", "note": "Associative.", "ωB97M-V": 95.8, "PBE0-D3(BJ)": 101.6, "r²SCAN-D4": 97.5, "LC-ωPBE-D3(BJ)": 109.7, "CCSD(T)": 97.3, "ωB97M-V in C-PCM": 86.4}, {"member": "3 further water molecules", "note": "Associative.", "ωB97M-V": 96.5, "PBE0-D3(BJ)": 103.2, "r²SCAN-D4": 100.1, "LC-ωPBE-D3(BJ)": 110.6, "CCSD(T)": 97.1, "ωB97M-V in C-PCM": 88.7}, {"member": "4 further water molecules", "note": "Associative. Its record lists a doubt.", "ωB97M-V": 104.5, "PBE0-D3(BJ)": 108.1, "r²SCAN-D4": 107.0, "LC-ωPBE-D3(BJ)": 118.3, "ωB97M-V in C-PCM": 100.9}, {"member": "6 further water molecules", "note": "Associative. Its record lists a doubt.", "ωB97M-V": 110.6, "PBE0-D3(BJ)": 116.5, "r²SCAN-D4": 114.0, "LC-ωPBE-D3(BJ)": 124.5, "ωB97M-V in C-PCM": 109.0}], "agreement": {"margin": 4.0, "all methods": {"on_each_member's_sign": {"agree": 6, "disagree": 0}, "on_each_pair's_order": {"agree": 13, "disagree": 0, "too_close_to_tell": 2}}, "PBE0-D3(BJ) against ωB97M-V": {"on_each_member's_sign": {"agree": 6, "disagree": 0}, "on_each_pair's_order": {"agree": 14, "disagree": 0, "too_close_to_tell": 1}, "mean_difference": 5.02, "mean_absolute_difference_as_percent_of_the_mean_size": 5.2, "mean_absolute_difference_in_changes_between_members_as_percent_of_their_mean_size": 13.4}, "r²SCAN-D4 against ωB97M-V": {"on_each_member's_sign": {"agree": 6, "disagree": 0}, "on_each_pair's_order": {"agree": 14, "disagree": 0, "too_close_to_tell": 1}, "mean_difference": 2.08, "mean_absolute_difference_as_percent_of_the_mean_size": 2.6, "mean_absolute_difference_in_changes_between_members_as_percent_of_their_mean_size": 15.4}, "LC-ωPBE-D3(BJ) against ωB97M-V": {"on_each_member's_sign": {"agree": 6, "disagree": 0}, "on_each_pair's_order": {"agree": 13, "disagree": 0, "too_close_to_tell": 2}, "mean_difference": 13.1, "mean_absolute_difference_as_percent_of_the_mean_size": 13.6, "mean_absolute_difference_in_changes_between_members_as_percent_of_their_mean_size": 11.4}, "ωB97M-V in C-PCM against ωB97M-V": {"on_each_member's_sign": {"agree": 6, "disagree": 0}, "on_each_pair's_order": {"agree": 14, "disagree": 0, "too_close_to_tell": 1}, "mean_difference": -7.45, "mean_absolute_difference_as_percent_of_the_mean_size": 7.7, "mean_absolute_difference_in_changes_between_members_as_percent_of_their_mean_size": 40.3}, "CCSD(T) against ωB97M-V": {"on_each_member's_sign": {"agree": 4, "disagree": 0}, "on_each_pair's_order": {"agree": 5, "disagree": 0, "too_close_to_tell": 1}, "mean_difference": 1.4, "mean_absolute_difference_as_percent_of_the_mean_size": 1.5, "mean_absolute_difference_in_changes_between_members_as_percent_of_their_mean_size": 11.0}}}, {"quantity": "the path's highest free energy above the separate reactants at 25 °C, in kJ/mol", "methods_and_checks": ["Each cluster is a free molecule, whose name gives the bond that breaks after a dash, or as atoms 1 and 2 of its SMILES, and one step's rate isn't a film's etch rate. The functionals' values are def2-TZVPD single points by PySCF 2.15.1, in SMD water unless another continuum is named, on B3LYP-D4's structures, which a learned potential proposed, and with B3LYP-D4's vibrations. Any CCSD(T) is Psi4 1.11's DLPNO, with MP2's correction to the basis limit and ωB97M-V's solvation. The separate reactants are the cluster alone, and the etchant with its waters, each at 1 mol/L but for water, which is pure. Every method's barrier is along the path whose top is the lowest found by ωB97M-V, though it may start from a minimum beside that path, and every method's highest free energy is on that same path, which needn't be the lowest by the other methods. These calculations missed their check against measurements. ωB97M-V's barriers are 13 kJ/mol (17%) off on average for molecules in water, and order 49 of 53 clearly different pairs rightly, but its differences are about as far off as the measured ones are large. Against films' etch rates it's 27 kJ/mol (30%) off for Si, Ge and their compounds, and 44 (54%) too low for metals' oxides. It orders only 24 of 35 clear pairs of films rightly, and wrongly makes nitride faster than silica in dilute HF, and Ge slower than Si in H₂O₂.", {"for": ["no further water molecules", "1 further water molecule"], "about": "The continuum alone hydrates a small ion too weakly, so with few waters the separate reactants lie too high, by tens of kJ/mol where there are none, and the levels above them are too low. The barrier can still be much higher, with so little water to carry a proton or hydrate the group that leaves."}, "Water's own path also runs in such a bath, so a barrier above water's doesn't mean that this etchant slows the step."], "members": [{"member": "no further water molecules", "ωB97M-V": 36.3, "PBE0-D3(BJ)": 35.4, "r²SCAN-D4": 27.3, "LC-ωPBE-D3(BJ)": 50.8, "CCSD(T)": 37.2, "ωB97M-V in C-PCM": 5.0}, {"member": "1 further water molecule", "ωB97M-V": 65.1, "PBE0-D3(BJ)": 67.2, "r²SCAN-D4": 61.4, "LC-ωPBE-D3(BJ)": 79.9, "CCSD(T)": 65.0, "ωB97M-V in C-PCM": 45.5}, {"member": "2 further water molecules", "ωB97M-V": 78.6, "PBE0-D3(BJ)": 82.2, "r²SCAN-D4": 75.9, "LC-ωPBE-D3(BJ)": 96.0, "CCSD(T)": 79.1, "ωB97M-V in C-PCM": 65.5}, {"member": "3 further water molecules", "ωB97M-V": 89.8, "PBE0-D3(BJ)": 93.4, "r²SCAN-D4": 86.8, "LC-ωPBE-D3(BJ)": 108.9, "CCSD(T)": 90.8, "ωB97M-V in C-PCM": 80.0}, {"member": "4 further water molecules", "ωB97M-V": 96.7, "PBE0-D3(BJ)": 97.2, "r²SCAN-D4": 93.5, "LC-ωPBE-D3(BJ)": 115.7, "ωB97M-V in C-PCM": 86.5}, {"member": "6 further water molecules", "ωB97M-V": 99.1, "PBE0-D3(BJ)": 100.6, "r²SCAN-D4": 95.2, "LC-ωPBE-D3(BJ)": 118.8, "ωB97M-V in C-PCM": 91.1}], "agreement": {"margin": 4.0, "all methods": {"on_each_member's_sign": {"agree": 6, "disagree": 0}, "on_each_pair's_order": {"agree": 13, "disagree": 0, "too_close_to_tell": 2}}, "PBE0-D3(BJ) against ωB97M-V": {"on_each_member's_sign": {"agree": 6, "disagree": 0}, "on_each_pair's_order": {"agree": 13, "disagree": 0, "too_close_to_tell": 2}, "mean_difference": 1.73, "mean_absolute_difference_as_percent_of_the_mean_size": 2.6, "mean_absolute_difference_in_changes_between_members_as_percent_of_their_mean_size": 7.7}, "r²SCAN-D4 against ωB97M-V": {"on_each_member's_sign": {"agree": 6, "disagree": 0}, "on_each_pair's_order": {"agree": 14, "disagree": 0, "too_close_to_tell": 1}, "mean_difference": -4.25, "mean_absolute_difference_as_percent_of_the_mean_size": 5.5, "mean_absolute_difference_in_changes_between_members_as_percent_of_their_mean_size": 8.3}, "LC-ωPBE-D3(BJ) against ωB97M-V": {"on_each_member's_sign": {"agree": 6, "disagree": 0}, "on_each_pair's_order": {"agree": 14, "disagree": 0, "too_close_to_tell": 1}, "mean_difference": 17.4, "mean_absolute_difference_as_percent_of_the_mean_size": 22.4, "mean_absolute_difference_in_changes_between_members_as_percent_of_their_mean_size": 9.6}, "ωB97M-V in C-PCM against ωB97M-V": {"on_each_member's_sign": {"agree": 6, "disagree": 0}, "on_each_pair's_order": {"agree": 14, "disagree": 0, "too_close_to_tell": 1}, "mean_difference": -15.3, "mean_absolute_difference_as_percent_of_the_mean_size": 19.8, "mean_absolute_difference_in_changes_between_members_as_percent_of_their_mean_size": 35.4}, "CCSD(T) against ωB97M-V": {"on_each_member's_sign": {"agree": 4, "disagree": 0}, "on_each_pair's_order": {"agree": 6, "disagree": 0}, "mean_difference": 0.575, "mean_absolute_difference_as_percent_of_the_mean_size": 0.9, "mean_absolute_difference_in_changes_between_members_as_percent_of_their_mean_size": 2.1}}}]}